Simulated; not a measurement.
{"material": "Pbca ZnSb(100) on I4mm BaSrTi₂O₆(110) [perovskite (100)]", "family": "junctions of semiconductors and insulators", "design": {"substrate": "BaSrTi2O6", "film": "ZnSb", "fit": 1}, "method": "One abrupt interface between two stoichiometric slabs in vacuum, at 0 K, with the film strained to the substrate. Indices are on the axes of each space group's standard setting. Each crystal was relaxed beforehand in r²SCAN+rVV10 in VASP. The learned potential PET-MAD ranked its faces and endings, and with D3 chose the arrangement, and but for magnetic metals and some other magnets set the film's thinning and inner displacements and each slab's far face, which DFT holds as they are. r²SCAN+rVV10 in our DFT code (PAW, 480 eV, dipole correction) relaxed up to 6 Å on each side of the interface, and the same atoms of each slab alone, for up to three pairs of endings. The values are those of the pair with the highest work of separation less the cost of its two cuts, which is the potential's less what the bare slabs gain in DFT. Band edges are those of the unstrained bulk crystals in HSE06, plus any spin–orbit shift, lined up by the atoms' potentials in each slab's middle, and followed to the interface along any field there. The spin–orbit shifts of BaSrTi₂O₆ and ZnSb are from r²SCAN in VASP.", "check_against_measurements": {"summary": "The valence offsets were compared with published measurements on 103 pairs, whatever face was measured, and the conduction offsets on 40, many of them derived from measured gaps. They were 0.91 and 0.93 eV off (root mean square). Half of the valence offsets were within 0.38 eV, but 19 missed by over 1 eV, and the worst by 3.9 eV. Sorted afterwards, those with a face that is said to be made neutral by a partly filled plane, or with a warning of a field, did no better than predicting no change, and those with a gap of over 6 eV were about 1.2 eV off. The work and the dipole are unchecked. About a fifth of the library was added after this comparison: most of its magnets, ordered alloys and semimetals, every crystal of over 24 atoms, and those with Pr, Nd or a noble gas.", "properties": {"valence offset": {"bar": "missed, with a mean error in a change of 0.92 eV, against a bar of 0.35 and 1.76 for predicting no change", "least_change_taken_as_resolved": "0.95 eV"}, "conduction offset": {"bar": "missed, with a mean error in a change of 0.70 eV, against a bar of 0.35 and 1.42 for predicting no change", "least_change_taken_as_resolved": "0.95 eV"}}}, "known_limit": "Our DFT code often warns that a k-mesh, which is shifted off Γ, lacks the crystal's symmetry. For 107 bulk crystals with that warning, the HSE06 gaps were within 0.1 eV of VASP's. Its effect on the slabs is untested.", "warnings": ["BaSrTi₂O₆ is a small ordered cell, which stands for a crystal whose mixed atoms are usually disordered. Its gap and band edges may differ from a random one's by a few tenths of an eV.", "Nothing tests how far the two crystals would react in time, or whether this interface could be grown. Other faces, endings or oxygen contents can give very different values."], "caution": "Some of these results are doubtful; see the notes after them.", "substrate": {"formula": "BaSrTi2O6", "space_group": "I4mm", "lattice_lengths_A": [5.577, 5.577, 7.928], "face": "(110)", "cells_in_the_ending": 1, "outer_planes_before_relaxing": "Ti₂O₄, BaSrO₂ at 2.0 Å", "on_the_relaxed_bare_face": "each element's outermost atom lies at a depth of 0.0 Å for O, 0.1 Å for Ti, 1.8 Å for Sr and 1.9 Å for Ba", "hse06_gap_eV": 3.31, "r2scan_rvv10_gap_without_spin_orbit_coupling_eV": 2.23, "spin_orbit_coupling_included": true, "bare_ionisation_energy_eV": 7.29, "bare_electron_affinity_eV": 3.99}, "film": {"formula": "ZnSb", "space_group": "Pbca", "lattice_lengths_A": [6.194, 7.691, 8.097], "face": "(100)", "cells_in_the_ending": 1, "outer_planes_before_relaxing": "Sb₂, Zn₂ at 0.6 Å, Zn₂ at 1.1 Å, Sb₂ at 1.8 Å", "on_the_relaxed_bare_face": "each element's outermost atom lies at a depth of 0.0 Å for Sb and 1.4 Å for Zn", "note": "The lattice lengths are the unstrained crystal's, and the bare levels the strained film's.", "hse06_gap_eV": 0.57, "r2scan_rvv10_gap_without_spin_orbit_coupling_eV": 0.43, "spin_orbit_coupling_included": true, "bare_ionisation_energy_eV": 4.73, "bare_electron_affinity_eV": 4.16}, "fit": "1 cell of ZnSb(100) on 2 of BaSrTi₂O₆(110), with [010] along [1-10], in 62.5 Å² and 164 atoms; the film is strained by +2.5% and −2.1% in the plane and +0.1% along its normal", "values": {"valence_offset_eV": 2.09, "conduction_offset_eV": -0.64, "work_of_separation_J_per_m2": 0.37, "shortest_distance_across_A": 3.0, "interface_dipole_eV": -0.48, "alignment": "straddling (type I), with the lower conduction edge in ZnSb and the higher valence edge in ZnSb"}, "standard_errors": {}, "definitions": {"valence_offset_eV": "The film's valence edge less the substrate's.", "conduction_offset_eV": "The film's conduction edge less the substrate's.", "work_of_separation_J_per_m2": "The energy to part the interface into two relaxed slabs, with the film still strained.", "shortest_distance_across_A": "The shortest distance between an atom of the substrate and one of the film.", "interface_dipole_eV": "How far joining raises the film's levels against the substrate's, from where a common vacuum level puts them."}, "search": ["the learned potential PET-MAD, with D3's dispersion, relaxed 32 placings of 2 pairs of endings, and has a work of separation of 0.37 J/m² for this one", "BaSrTi₂O₆ ends, before relaxing and in one cell of its face, in Ti₂O₄, BaSrO₂ at 2.0 Å", "ZnSb ends, before relaxing and in one cell of its face, in Sb₂, Zn₂ at 0.6 Å, Zn₂ at 1.1 Å, Sb₂ at 1.8 Å", "BaSrTi₂O₆'s indices are on its ordered cell's axes, and its (110) is the (100) face of its parent perovskite"], "other_endings": ["in the same DFT with BaSrTi₂O₆ ending in BaSrO₂, Ti₂O₄ at 2.0 Å, which ranks 0.03 J/m² behind: valence offset +0.38 eV, conduction offset −2.35 eV, dipole +0.93 eV and work of separation 0.35 J/m², with a bare ionisation energy of 4.18 eV for BaSrTi₂O₆ and Sb–O nearest across (its joined cell's furthest atom, of Zn, moved 0.71 Å; less sure, for a field in a slab and next to no gap in the joined cell)"], "bonding": "shortest distance across 3.00 Å (Sb–Ti, the film's atom first); contacts within 1.17 times their covalent radii and 0.7 Å of both atoms' shortest: Sb–Ti 3.2 per nm² at 3.00–3.02 Å", "structure": {"cell_A": [[5.563, 5.591, 0.0], [-5.62, 5.591, 0.0], [0.0, 0.0, 57.6]], "symbols": "Ba Sr O O O Ti Ti O O O Ba Sr O O O Ti Ti O O O Ba Sr O O O Ti Ti O O O Ba Sr O O O Ti Ti O O O Ba Sr O O O Ti Ti O O O Ba Sr O O O Ti Ti O O O Ba Sr O O O Ti Ti O O O Ba Sr O O O Ti Ti O O O Ba Sr O O O Ti Ti O O O Ba Sr O O O Ti Ti O O O Sb Sb Zn Zn Zn Zn Sb Sb Sb Sb Zn Zn Zn Zn Sb Sb Sb Sb Zn Zn Zn Zn Sb Sb Sb Sb Zn Zn Zn Zn Sb Sb Sb Sb Zn Zn Zn Zn Sb Sb Sb Sb Zn Zn Zn Zn Sb Sb Sb Sb Zn Zn Zn Zn Sb Sb Sb Sb Zn Zn Zn Zn Sb Sb", "substrate_atoms": 100, "positions_from_the_learned_potential_A": [[2.77, 2.82, 6.56], [-0.03, 5.6, 6.84], [-2.9, 5.63, 6.57], [-0.08, 8.46, 6.57], [1.34, 4.23, 8.51], [2.76, 5.6, 8.46], [-0.01, 2.8, 8.46], [4.12, 4.24, 8.49], [1.35, 1.45, 8.49], [-1.47, 7.03, 8.48], [-0.05, 5.61, 10.52], [2.78, 2.81, 10.52], [-0.11, 8.43, 10.5], [-2.87, 5.65, 10.5], [-1.49, 7.04, 12.45], [-0.01, 2.79, 12.45], [2.77, 5.59, 12.45], [1.33, 1.46, 12.45], [4.11, 4.25, 12.45], [1.32, 4.25, 12.46], [2.76, 2.82, 14.42], [-0.04, 5.6, 14.42], [-2.88, 5.64, 14.42], [-0.09, 8.44, 14.42], [1.32, 4.25, 16.39], [2.77, 5.59, 16.39], [-0.01, 2.79, 16.39], [4.11, 4.25, 16.39], [1.33, 1.46, 16.39], [-1.49, 7.04, 16.4], [-0.05, 5.62, 18.37], [2.77, 2.8, 18.37], [-0.1, 8.44, 18.37], [-2.87, 5.65, 18.37], [-1.53, 7.03, 20.31], [0.04, 2.81, 20.31], [2.82, 5.6, 20.34], [1.3, 1.46, 20.35], [4.08, 4.24, 20.32], [1.3, 4.23, 20.32], [2.77, 2.82, 22.36], [0.01, 5.62, 22.44], [-2.88, 5.63, 22.31], [-0.14, 8.42, 22.29], [1.25, 4.24, 24.29], [2.87, 5.61, 24.21], [0.06, 2.84, 24.15], [4.07, 4.27, 24.29], [1.24, 1.46, 24.23], [-1.54, 7.0, 24.32], [-2.82, 2.82, 6.56], [0.0, 0.01, 6.84], [2.69, 5.63, 6.57], [-0.05, 2.87, 6.57], [1.31, 9.82, 8.51], [-2.83, 5.6, 8.46], [-0.04, 8.4, 8.46], [-1.47, 4.24, 8.49], [1.32, 7.04, 8.49], [4.12, 7.03, 8.48], [-0.02, 0.02, 10.52], [-2.81, 2.81, 10.52], [-0.08, 2.84, 10.5], [2.72, 5.65, 10.5], [-1.46, 1.45, 12.45], [-0.04, 8.39, 12.45], [-2.82, 5.59, 12.45], [1.3, 7.05, 12.45], [-1.48, 4.25, 12.45], [1.29, 9.84, 12.46], [-2.83, 2.82, 14.42], [5.56, 5.6, 14.42], [2.71, 5.64, 14.42], [-0.06, 2.85, 14.42], [1.29, 9.84, 16.39], [-2.82, 5.59, 16.39], [-0.04, 8.39, 16.39], [-1.48, 4.25, 16.39], [1.3, 7.05, 16.39], [-1.46, 1.45, 16.4], [5.54, 5.62, 18.37], [2.75, 8.39, 18.37], [-0.07, 2.84, 18.37], [2.72, 5.65, 18.37], [4.08, 7.03, 20.33], [0.0, 8.4, 20.31], [-2.77, 5.61, 20.34], [1.27, 7.05, 20.34], [-1.52, 4.24, 20.31], [1.26, 9.82, 20.35], [-2.82, 2.83, 22.35], [-5.59, 5.63, 22.43], [2.67, 5.61, 22.3], [-0.08, 2.9, 22.29], [1.2, 9.81, 24.22], [-2.72, 5.61, 24.22], [0.02, 8.41, 24.14], [-1.52, 4.26, 24.31], [1.22, 7.05, 24.23], [4.07, 7.0, 24.21], [-0.01, 3.69, 51.04], [-1.0, 8.33, 51.04], [4.72, 4.94, 49.7], [-2.21, 3.58, 49.71], [1.19, 5.34, 49.4], [-2.64, 7.11, 49.4], [0.33, 1.62, 49.1], [1.07, 8.0, 49.1], [-1.63, 5.28, 47.67], [3.02, 4.34, 47.67], [-0.0, 9.48, 46.99], [-1.16, 2.69, 46.99], [0.21, 6.87, 46.57], [1.44, 2.49, 46.57], [-3.78, 5.55, 45.89], [2.74, 6.49, 45.9], [-0.04, 3.69, 44.56], [-1.0, 8.35, 44.56], [4.2, 5.3, 43.9], [-2.59, 4.09, 43.9], [1.58, 5.51, 43.45], [-2.81, 6.71, 43.46], [0.26, 1.52, 42.8], [1.15, 8.06, 42.79], [-1.63, 5.26, 41.46], [3.04, 4.32, 41.46], [-0.03, 9.51, 40.79], [-1.2, 2.71, 40.8], [0.19, 6.88, 40.35], [1.42, 2.5, 40.35], [-3.78, 5.55, 39.69], [2.74, 6.49, 39.7], [-0.04, 3.69, 38.35], [-1.0, 8.35, 38.36], [4.2, 5.3, 37.7], [-2.59, 4.09, 37.7], [1.58, 5.51, 37.25], [-2.81, 6.71, 37.25], [0.26, 1.52, 36.59], [1.15, 8.06, 36.59], [-1.63, 5.26, 35.26], [3.04, 4.32, 35.26], [-0.03, 9.51, 34.59], [-1.2, 2.71, 34.6], [0.19, 6.88, 34.15], [1.42, 2.5, 34.15], [-3.78, 5.55, 33.49], [2.74, 6.49, 33.49], [-0.04, 3.71, 32.21], [-1.02, 8.35, 32.21], [4.23, 5.29, 31.51], [-2.58, 4.06, 31.5], [1.61, 5.5, 31.1], [-2.8, 6.69, 31.1], [0.22, 1.57, 30.41], [1.12, 8.1, 30.41], [-1.76, 5.19, 28.99], [3.12, 4.46, 29.0], [0.15, 9.89, 28.65], [-1.58, 2.54, 28.65], [0.46, 6.37, 28.4], [1.94, 2.22, 28.4], [-3.8, 5.64, 27.07], [2.65, 6.5, 27.09]], "relaxed_positions_A": [[2.77, 2.82, 6.56], [-0.03, 5.6, 6.84], [-2.9, 5.63, 6.57], [-0.08, 8.46, 6.57], [1.34, 4.23, 8.51], [2.76, 5.6, 8.46], [-0.01, 2.8, 8.46], [4.12, 4.24, 8.49], [1.35, 1.45, 8.49], [-1.47, 7.03, 8.48], [-0.05, 5.61, 10.52], [2.78, 2.81, 10.52], [-0.11, 8.43, 10.5], [-2.87, 5.65, 10.5], [-1.49, 7.04, 12.45], [-0.01, 2.79, 12.45], [2.77, 5.59, 12.45], [1.33, 1.46, 12.45], [4.11, 4.25, 12.45], [1.32, 4.25, 12.46], [2.76, 2.82, 14.42], [-0.04, 5.6, 14.42], [-2.88, 5.64, 14.42], [-0.09, 8.44, 14.42], [1.32, 4.25, 16.39], [2.77, 5.59, 16.39], [-0.01, 2.79, 16.39], [4.11, 4.25, 16.39], [1.33, 1.46, 16.39], [-1.49, 7.04, 16.4], [-0.05, 5.62, 18.37], [2.77, 2.8, 18.37], [-0.1, 8.44, 18.37], [-2.87, 5.65, 18.37], [-1.51, 7.03, 20.32], [0.03, 2.82, 20.31], [2.81, 5.61, 20.33], [1.31, 1.46, 20.34], [4.09, 4.24, 20.32], [1.31, 4.22, 20.32], [2.77, 2.82, 22.36], [0.01, 5.62, 22.43], [-2.88, 5.63, 22.32], [-0.12, 8.41, 22.3], [1.26, 4.23, 24.29], [2.86, 5.6, 24.2], [0.05, 2.84, 24.15], [4.08, 4.26, 24.29], [1.25, 1.46, 24.24], [-1.53, 7.0, 24.31], [-2.82, 2.82, 6.56], [0.0, 0.01, 6.84], [2.69, 5.63, 6.57], [-0.05, 2.87, 6.57], [1.31, 9.82, 8.51], [-2.83, 5.6, 8.46], [-0.04, 8.4, 8.46], [-1.47, 4.24, 8.49], [1.32, 7.04, 8.49], [4.12, 7.03, 8.48], [-0.02, 0.02, 10.52], [-2.81, 2.81, 10.52], [-0.08, 2.84, 10.5], [2.72, 5.65, 10.5], [-1.46, 1.45, 12.45], [-0.04, 8.39, 12.45], [-2.82, 5.59, 12.45], [1.3, 7.05, 12.45], [-1.48, 4.25, 12.45], [1.29, 9.84, 12.46], [-2.83, 2.82, 14.42], [5.56, 5.6, 14.42], [2.71, 5.64, 14.42], [-0.06, 2.85, 14.42], [1.29, 9.84, 16.39], [-2.82, 5.59, 16.39], [-0.04, 8.39, 16.39], [-1.48, 4.25, 16.39], [1.3, 7.05, 16.39], [-1.46, 1.45, 16.4], [5.54, 5.62, 18.37], [2.75, 8.39, 18.37], [-0.07, 2.84, 18.37], [2.72, 5.65, 18.37], [4.09, 7.03, 20.33], [0.0, 8.41, 20.31], [-2.77, 5.61, 20.33], [1.29, 7.05, 20.33], [-1.5, 4.24, 20.32], [1.27, 9.82, 20.34], [-2.82, 2.82, 22.36], [-5.58, 5.62, 22.43], [2.68, 5.62, 22.31], [-0.07, 2.88, 22.3], [1.21, 9.81, 24.23], [-2.72, 5.61, 24.21], [0.01, 8.41, 24.15], [-1.51, 4.25, 24.31], [1.23, 7.05, 24.24], [4.09, 7.0, 24.22], [-0.05, 3.71, 51.02], [-1.04, 8.35, 51.01], [4.67, 4.96, 49.68], [-2.26, 3.61, 49.68], [1.15, 5.36, 49.37], [-2.68, 7.14, 49.37], [0.28, 1.65, 49.08], [1.03, 8.02, 49.08], [-1.68, 5.31, 47.65], [2.97, 4.36, 47.65], [-0.05, 9.51, 46.96], [-1.21, 2.71, 46.96], [0.17, 6.9, 46.55], [1.4, 2.51, 46.54], [-3.82, 5.57, 45.87], [2.7, 6.51, 45.87], [-0.08, 3.72, 44.53], [-1.04, 8.37, 44.54], [4.16, 5.33, 43.88], [-2.63, 4.11, 43.88], [1.54, 5.54, 43.42], [-2.85, 6.74, 43.43], [0.22, 1.55, 42.77], [1.11, 8.09, 42.77], [-1.67, 5.28, 41.44], [3.0, 4.35, 41.43], [-0.07, 9.53, 40.77], [-1.24, 2.74, 40.78], [0.14, 6.91, 40.33], [1.38, 2.53, 40.33], [-3.82, 5.57, 39.67], [2.7, 6.51, 39.67], [-0.08, 3.72, 38.33], [-1.04, 8.37, 38.34], [4.16, 5.33, 37.68], [-2.63, 4.11, 37.67], [1.54, 5.54, 37.22], [-2.85, 6.74, 37.23], [0.22, 1.55, 36.57], [1.11, 8.09, 36.57], [-1.67, 5.28, 35.23], [3.0, 4.35, 35.23], [-0.07, 9.53, 34.57], [-1.24, 2.74, 34.58], [0.14, 6.91, 34.12], [1.38, 2.53, 34.13], [-3.82, 5.57, 33.46], [2.7, 6.51, 33.47], [-0.08, 3.74, 32.17], [-1.07, 8.36, 32.17], [4.14, 5.29, 31.47], [-2.6, 4.14, 31.47], [1.57, 5.52, 31.02], [-2.84, 6.71, 31.01], [0.15, 1.58, 30.41], [1.09, 8.14, 30.41], [-1.81, 5.22, 28.92], [3.06, 4.48, 28.93], [0.1, 9.88, 28.58], [-1.6, 2.56, 28.6], [0.38, 6.49, 28.34], [1.8, 2.27, 28.34], [-3.87, 5.67, 27.0], [2.58, 6.54, 27.04]], "largest_force_eV_per_A": 0.02}, "notes_on_the_results": {"warnings": ["The comparison with measurements had no search of the whole zone, and took every spin–orbit shift from r²SCAN, so it doesn't test how the edges of ZnSb are found here."]}, "run_times": ["structure search with the learned potential PET-MAD and D3 (164 atoms): 513 s on 16 vCPUs (AMD EPYC).", "r²SCAN+rVV10 potentials and edges of a bulk crystal in our DFT code, 2 runs (10 to 16 atoms): 7 to 10 s each on 16 vCPUs (AMD EPYC).", "HSE06 band edges of a bulk crystal in our DFT code, 2 runs (10 to 16 atoms): 11 to 23 s each on 16 vCPUs (AMD EPYC).", "r²SCAN+rVV10 relaxation of a slab in our DFT code, 5 runs (64 to 164 atoms): 55 to 792 s each on 16 vCPUs (AMD EPYC, Intel Xeon).", "r²SCAN+rVV10 single point of a slab in our DFT code, 5 runs (64 to 164 atoms): 63 to 839 s each on 16 vCPUs (AMD EPYC, Intel Xeon).", "HSE06 band edges of BaSrTi₂O₆, at listed points and over the zone, in our DFT code (10 atoms): 16 s on 16 vCPUs (AMD EPYC).", "HSE06 band edges of ZnSb, at listed points and over the zone, in our DFT code (16 atoms): 21 s on 16 vCPUs (AMD EPYC)."]}